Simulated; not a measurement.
{"material": "Fm-3m ZrN(100) on Ibam Ba₂ZnSb₂(010)", "family": "metals on semiconductors and insulators", "design": {"substrate": "Ba2ZnSb2", "film": "ZrN", "fit": 1}, "method": "One abrupt interface between two stoichiometric slabs in vacuum, at 0 K, with the film strained to the substrate. Indices are on the axes of each space group's standard setting. Each crystal was relaxed beforehand in r²SCAN+rVV10 in VASP. The learned potential PET-MAD ranked its faces and endings, and with D3 chose the arrangement, and but for magnetic metals and some other magnets set the film's thinning and inner displacements and each slab's far face, which DFT holds as they are. r²SCAN+rVV10 in our DFT code (PAW, 480 eV, dipole correction) relaxed up to 6 Å on each side of the interface, and the same atoms of each slab alone, for up to three pairs of endings. The values are those of the pair with the highest work of separation less the cost of its two cuts, which is the potential's less what the bare slabs gain in DFT. Band edges are those of the unstrained bulk crystals in HSE06, plus any spin–orbit shift from r²SCAN in VASP, lined up by the atoms' potentials in each slab's middle, and followed to the interface along any field there.", "check_against_measurements": {"summary": "The barriers were compared with published measurements on 249 pairs, whatever face was measured and with a pair's two barriers related by its measured gap, and were 0.45 eV off for electrons and 0.53 for holes (root mean square), with the largest misses on wide gaps. Their differences between two substrates under one metal beat predicting none, though for electrons only narrowly without the gaps of over 5 eV, but those between two metals on one substrate didn't: they were 0.44 eV off against 0.38, though 70% of those measured at 0.2 eV or more had the right sign. The works were compared with those of 62 pairs, mostly from liquid drops on ceramics or glass and then raised by 28% (the median by which the solid metals' calculated surface energies exceed their liquids' measured surface tensions), and were 0.76 J/m² too high on average, most of all on nitrides, SiC and diamond, and their differences were worse than predicting none (1.04 against 0.54 J/m²). The dipole is unchecked. Where two metals' barriers were calculated to differ by 0.65 eV or more, the measured difference was typically a third of that, so a ranking of metals is the calculation's, and may not hold in real contacts. The 25 electron barriers that were calculated at 0.6 eV or less, with 1.5 eV or more for holes, were 0.5 eV too low on average. About a fifth of the library was added after this comparison: most of its magnets, ordered alloys and semimetals, every crystal of over 24 atoms, and those with Pr, Nd or a noble gas. Eleven electron barriers with those metals, seven of them Cr's, were then 0.77 eV off, or 0.43 without Cr on BN, which was 2.2 eV too low. Three more were stopped unfinished.", "properties": {"electron barrier": {"bar": "missed, with an error in a change of substrate of 0.63 eV, against a bar of 0.40 and 1.31 for predicting no change", "least_change_taken_as_resolved": "0.65 eV"}, "hole barrier": {"bar": "missed, with an error in a change of substrate of 0.80 eV, against a bar of 0.40 and 1.71 for predicting no change", "least_change_taken_as_resolved": "0.8 eV"}}, "failed": {"a barrier's change between two metals on one substrate": "an error of 0.44 eV, against a bar of 0.40 and 0.38 for predicting no change", "work of separation": "an error in a change of 1.04 J/m², against a bar of 0.45 and 0.54 for predicting no change"}}, "known_limit": "Against measurements of liquid metals on crystals with a gap, this method's works of separation did worse than predicting no change. They are those of ideal, clean faces, and can be many times the measured ones, above all on diamond, SiC and nitrides. Our DFT code often warns that a k-mesh, which is shifted off Γ, lacks the crystal's symmetry. For 107 bulk crystals with that warning, the HSE06 gaps were within 0.1 eV of VASP's. Its effect on the slabs is untested.", "warnings": ["Nothing tests how far the two crystals would react in time, or whether this interface could be grown. Other faces, endings or oxygen contents can give very different values."], "caution": "Some of these results are doubtful; see the notes after them.", "substrate": {"formula": "Ba2ZnSb2", "space_group": "Ibam", "lattice_lengths_A": [7.205, 14.174, 6.968], "face": "(010)", "cells_in_the_ending": 1, "outer_planes_before_relaxing": "Ba₂, Sb₂ at 0.4 Å, Zn₂ at 1.9 Å", "on_the_relaxed_bare_face": "each element's outermost atom lies at a depth of 0.0 Å for Ba, 0.3 Å for Sb and 1.9 Å for Zn", "hse06_gap_eV": 0.62, "r2scan_rvv10_gap_without_spin_orbit_coupling_eV": 0.56, "spin_orbit_coupling_included": true, "bare_ionisation_energy_eV": 3.01, "bare_electron_affinity_eV": 2.39}, "film": {"formula": "ZrN", "space_group": "Fm-3m", "lattice_lengths_A": [4.58, 4.58, 4.58], "face": "(100)", "cells_in_the_ending": 1, "outer_planes_before_relaxing": "ZrN, ZrN at 2.3 Å", "on_the_relaxed_bare_face": "each element's outermost atom lies at a depth of 0.0 Å for N and 0.2 Å for Zr", "note": "The lattice lengths are the unstrained crystal's, and the bare levels the strained film's.", "bare_work_function_eV": 2.08}, "fit": "5 cells of ZrN(100) on 1 of Ba₂ZnSb₂(010), with [031] along [001], in 50.2 Å² and 100 atoms; the film is strained by −0.5% and −3.8% in the plane and +0.9% along its normal", "values": {"electron_barrier_eV": 0.12, "hole_barrier_eV": 0.5, "work_of_separation_J_per_m2": 0.81, "shortest_distance_across_A": 3.15, "interface_dipole_eV": -0.44}, "standard_errors": {"electron_barrier_eV": 0.2, "hole_barrier_eV": 0.2, "interface_dipole_eV": 0.2}, "definitions": {"electron_barrier_eV": "The substrate's conduction edge less the Fermi level.", "hole_barrier_eV": "The Fermi level less the substrate's valence edge.", "work_of_separation_J_per_m2": "The energy to part the interface into two relaxed slabs, with the film still strained.", "shortest_distance_across_A": "The shortest distance between an atom of the substrate and one of the film.", "interface_dipole_eV": "How far joining raises the film's levels against the substrate's, from where a common vacuum level puts them.", "standard_errors": "Rough allowances for tied endings, a field in a slab, charge in r²SCAN's bands or a semimetal's gap on the k-mesh. They aren't statistical, and leave out the method's own error."}, "search": ["the learned potential PET-MAD, with D3's dispersion, relaxed 32 placings, and has a work of separation of 0.85 J/m² for this one", "Ba₂ZnSb₂ ends, before relaxing and in one cell of its face, in Ba₂, Sb₂ at 0.4 Å, Zn₂ at 1.9 Å", "ZrN ends, before relaxing and in one cell of its face, in ZrN, ZrN at 2.3 Å"], "other_endings": [], "bonding": "shortest distance across 3.15 Å (Zr–Sb, the film's atom first); contacts within 1.17 times their covalent radii and 0.7 Å of both atoms' shortest: Zr–Sb 4.0 per nm² at 3.15–3.16 Å, N–Ba 4.0 per nm² at 3.19–3.20 Å, Zr–Ba 8.0 per nm² at 3.42–3.87 Å", "structure": {"cell_A": [[6.968, 0.0, 0.0], [0.0, 7.205, 0.0], [0.0, 0.0, 53.76]], "symbols": "Ba Ba Sb Sb Zn Zn Sb Sb Ba Ba Ba Ba Sb Sb Zn Zn Sb Sb Ba Ba Ba Ba Sb Sb Zn Zn Sb Sb Ba Ba Ba Ba Sb Sb Zn Zn Sb Sb Ba Ba Zr N Zr N Zr N Zr N Zr N Zr N Zr N Zr N Zr N Zr N Zr N Zr N Zr N Zr N Zr N Zr N Zr N Zr N Zr N Zr N Zr N Zr N Zr N Zr N Zr N Zr N Zr N Zr N Zr N Zr N", "substrate_atoms": 40, "positions_from_the_learned_potential_A": [[0.0, 5.69, 7.08], [3.49, 1.53, 7.08], [3.49, 5.1, 7.43], [0.0, 2.13, 7.43], [1.75, 3.61, 9.0], [5.23, 3.61, 9.0], [3.49, 2.13, 10.51], [0.01, 5.09, 10.52], [0.01, 1.45, 10.93], [3.49, 5.76, 10.93], [3.48, 2.14, 14.1], [0.0, 5.07, 14.1], [0.0, 1.48, 14.47], [3.48, 5.73, 14.47], [5.23, 0.0, 16.04], [1.74, 0.0, 16.04], [0.0, 5.73, 17.6], [3.48, 1.48, 17.6], [3.48, 5.07, 17.97], [6.97, 2.14, 17.97], [0.0, 5.74, 21.18], [3.48, 1.46, 21.18], [3.48, 5.08, 21.56], [0.0, 2.12, 21.56], [1.74, 3.6, 23.12], [5.23, 3.6, 23.12], [3.48, 2.12, 24.69], [0.0, 5.08, 24.69], [6.97, 1.46, 25.06], [3.48, 5.74, 25.06], [3.46, 2.12, 28.24], [6.93, 5.06, 28.23], [6.93, 1.47, 28.62], [3.46, 5.71, 28.61], [5.19, 7.19, 30.21], [1.71, 7.19, 30.15], [6.93, 5.75, 31.82], [3.46, 1.4, 31.84], [3.37, 5.01, 31.94], [0.05, 2.15, 31.95], [2.38, 5.69, 46.46], [4.48, 4.97, 46.68], [3.08, 0.64, 44.25], [2.38, 5.69, 44.29], [2.38, 5.69, 41.96], [0.29, 6.41, 41.96], [3.08, 0.65, 39.65], [2.38, 5.69, 39.65], [2.37, 5.72, 37.34], [3.08, 0.64, 37.28], [3.09, 0.68, 34.93], [2.41, 5.68, 34.91], [3.78, 2.81, 46.46], [5.87, 2.09, 46.68], [4.47, 4.97, 44.25], [3.78, 2.81, 44.29], [3.78, 2.81, 41.96], [1.69, 3.53, 41.96], [4.47, 4.97, 39.65], [3.78, 2.81, 39.65], [3.76, 2.79, 37.38], [4.47, 4.97, 37.34], [4.5, 4.97, 35.21], [3.78, 2.84, 35.04], [6.56, 4.25, 46.46], [1.69, 3.53, 46.68], [0.29, 6.41, 44.25], [6.56, 4.25, 44.29], [6.56, 4.25, 41.96], [4.47, 4.97, 41.96], [0.29, 6.41, 39.65], [6.56, 4.25, 39.65], [6.58, 4.26, 37.38], [0.29, 6.41, 37.27], [0.29, 6.39, 34.91], [6.56, 4.22, 35.02], [0.99, 1.37, 46.46], [3.08, 0.65, 46.68], [1.69, 3.53, 44.25], [0.99, 1.36, 44.29], [0.99, 1.37, 41.96], [5.87, 2.09, 41.96], [1.69, 3.53, 39.65], [0.99, 1.37, 39.65], [1.0, 1.34, 37.34], [1.69, 3.53, 37.33], [1.69, 3.53, 35.17], [0.97, 1.38, 34.9], [5.17, 7.13, 46.46], [0.29, 6.41, 46.68], [5.87, 2.09, 44.25], [5.17, 7.13, 44.29], [5.17, 7.13, 41.96], [3.08, 0.65, 41.96], [5.87, 2.09, 39.65], [5.17, 7.13, 39.65], [5.17, 7.13, 37.36], [5.87, 2.08, 37.34], [5.84, 2.09, 35.21], [5.17, 7.13, 35.05]], "relaxed_positions_A": [[0.0, 5.69, 7.08], [3.49, 1.53, 7.08], [3.49, 5.1, 7.43], [0.0, 2.13, 7.43], [1.75, 3.61, 9.0], [5.23, 3.61, 9.0], [3.49, 2.13, 10.51], [0.01, 5.09, 10.52], [0.01, 1.45, 10.93], [3.49, 5.76, 10.93], [3.48, 2.14, 14.1], [0.0, 5.07, 14.1], [0.0, 1.48, 14.47], [3.48, 5.73, 14.47], [5.23, 0.0, 16.04], [1.74, 0.0, 16.04], [0.0, 5.73, 17.6], [3.48, 1.48, 17.6], [3.48, 5.07, 17.97], [6.97, 2.14, 17.97], [0.0, 5.74, 21.18], [3.48, 1.46, 21.18], [3.48, 5.08, 21.56], [0.0, 2.12, 21.56], [1.74, 3.6, 23.12], [5.23, 3.6, 23.12], [3.48, 2.12, 24.69], [0.0, 5.08, 24.69], [6.97, 1.46, 25.06], [3.48, 5.74, 25.06], [3.46, 2.09, 28.28], [6.94, 5.08, 28.27], [6.94, 1.47, 28.6], [3.45, 5.7, 28.6], [5.19, 7.18, 30.23], [1.71, 7.19, 30.18], [6.9, 5.72, 31.84], [3.48, 1.43, 31.86], [3.34, 5.06, 31.96], [0.06, 2.1, 31.97], [2.39, 5.69, 46.47], [4.48, 4.97, 46.69], [3.08, 0.65, 44.27], [2.39, 5.69, 44.3], [2.39, 5.69, 41.98], [0.3, 6.41, 41.98], [3.09, 0.65, 39.67], [2.39, 5.69, 39.67], [2.38, 5.72, 37.33], [3.09, 0.65, 37.3], [3.08, 0.67, 34.91], [2.42, 5.69, 34.94], [3.78, 2.81, 46.47], [5.87, 2.09, 46.69], [4.48, 4.97, 44.27], [3.78, 2.81, 44.3], [3.78, 2.81, 41.98], [1.69, 3.53, 41.98], [4.48, 4.97, 39.67], [3.78, 2.81, 39.67], [3.77, 2.8, 37.38], [4.47, 4.96, 37.35], [4.51, 4.99, 35.17], [3.78, 2.84, 35.1], [6.57, 4.25, 46.47], [1.69, 3.53, 46.69], [0.3, 6.41, 44.27], [6.57, 4.25, 44.3], [6.57, 4.25, 41.98], [4.48, 4.97, 41.98], [0.3, 6.41, 39.67], [6.57, 4.25, 39.67], [6.58, 4.27, 37.38], [0.29, 6.41, 37.29], [0.3, 6.39, 34.9], [6.57, 4.23, 35.09], [0.99, 1.37, 46.47], [3.09, 0.65, 46.69], [1.69, 3.53, 44.27], [0.99, 1.37, 44.3], [0.99, 1.37, 41.98], [5.87, 2.09, 41.98], [1.69, 3.53, 39.67], [0.99, 1.37, 39.67], [1.0, 1.34, 37.33], [1.69, 3.53, 37.32], [1.69, 3.53, 35.12], [0.97, 1.37, 34.95], [5.18, 7.14, 46.47], [0.3, 6.42, 46.69], [5.87, 2.09, 44.27], [5.18, 7.13, 44.3], [5.18, 7.13, 41.98], [3.09, 0.65, 41.98], [5.87, 2.09, 39.67], [5.18, 7.13, 39.67], [5.18, 7.13, 37.36], [5.88, 2.1, 37.34], [5.84, 2.07, 35.17], [5.18, 7.13, 35.1]], "largest_force_eV_per_A": 0.024}, "notes_on_the_results": {"warnings": ["The Fermi level has reached r²SCAN's own conduction band, whose carriers hold it back, so the barriers are less sure. The edges are read just behind the relaxed atoms."]}, "run_times": ["structure search with the learned potential PET-MAD and D3 (100 atoms): 101 s on 16 vCPUs (AMD EPYC).", "r²SCAN+rVV10 potentials and edges of a bulk crystal in our DFT code (10 atoms): 10 s on 16 vCPUs (AMD EPYC).", "HSE06 band edges of a bulk crystal in our DFT code (10 atoms): 20 s on 16 vCPUs (AMD EPYC).", "r²SCAN+rVV10 relaxation of a slab in our DFT code, 3 runs (40 to 100 atoms): 45 to 107 s each on 16 vCPUs (AMD EPYC, Intel Xeon).", "r²SCAN+rVV10 single point of a slab in our DFT code, 3 runs (40 to 100 atoms): 59 to 300 s each on 16 vCPUs (AMD EPYC, Intel Xeon)."]}